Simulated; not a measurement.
{"material": "Fdd2 Y₃Ge₅(001) on Pm-3m BaZrO₃(100)", "family": "metals on semiconductors and insulators", "design": {"substrate": "BaZrO3", "film": "Y3Ge5", "fit": 1}, "method": "One abrupt interface between two stoichiometric slabs in vacuum, at 0 K, with the film strained to the substrate. Indices are on the axes of each space group's standard setting. Each crystal was relaxed beforehand in r²SCAN+rVV10 in VASP. The learned potential PET-MAD ranked its faces and endings, and with D3 chose the arrangement, and but for magnetic metals and some other magnets set the film's thinning and inner displacements and each slab's far face, which DFT holds as they are. r²SCAN+rVV10 in our DFT code (PAW, 480 eV, dipole correction) relaxed up to 6 Å on each side of the interface, and the same atoms of each slab alone, for up to three pairs of endings. The values are those of the pair with the highest work of separation less the cost of its two cuts, which is the potential's less what the bare slabs gain in DFT. Band edges are those of the unstrained bulk crystals in HSE06, plus any spin–orbit shift from r²SCAN in VASP, lined up by the atoms' potentials in each slab's middle, and followed to the interface along any field there.", "check_against_measurements": {"summary": "The barriers were compared with published measurements on 249 pairs, whatever face was measured and with a pair's two barriers related by its measured gap, and were 0.45 eV off for electrons and 0.53 for holes (root mean square), with the largest misses on wide gaps. Their differences between two substrates under one metal beat predicting none, though for electrons only narrowly without the gaps of over 5 eV, but those between two metals on one substrate didn't: they were 0.44 eV off against 0.38, though 70% of those measured at 0.2 eV or more had the right sign. The works were compared with those of 62 pairs, mostly from liquid drops on ceramics or glass and then raised by 28% (the median by which the solid metals' calculated surface energies exceed their liquids' measured surface tensions), and were 0.76 J/m² too high on average, most of all on nitrides, SiC and diamond, and their differences were worse than predicting none (1.04 against 0.54 J/m²). The dipole is unchecked. Where two metals' barriers were calculated to differ by 0.65 eV or more, the measured difference was typically a third of that, so a ranking of metals is the calculation's, and may not hold in real contacts. The 25 electron barriers that were calculated at 0.6 eV or less, with 1.5 eV or more for holes, were 0.5 eV too low on average. About a fifth of the library was added after this comparison: most of its magnets, ordered alloys and semimetals, every crystal of over 24 atoms, and those with Pr, Nd or a noble gas. Eleven electron barriers with those metals, seven of them Cr's, were then 0.77 eV off, or 0.43 without Cr on BN, which was 2.2 eV too low. Three more were stopped unfinished.", "properties": {"electron barrier": {"bar": "missed, with an error in a change of substrate of 0.63 eV, against a bar of 0.40 and 1.31 for predicting no change", "least_change_taken_as_resolved": "0.65 eV"}, "hole barrier": {"bar": "missed, with an error in a change of substrate of 0.80 eV, against a bar of 0.40 and 1.71 for predicting no change", "least_change_taken_as_resolved": "0.8 eV"}}, "failed": {"a barrier's change between two metals on one substrate": "an error of 0.44 eV, against a bar of 0.40 and 0.38 for predicting no change", "work of separation": "an error in a change of 1.04 J/m², against a bar of 0.45 and 0.54 for predicting no change"}}, "known_limit": "Against measurements of liquid metals on crystals with a gap, this method's works of separation did worse than predicting no change. They are those of ideal, clean faces, and can be many times the measured ones, above all on diamond, SiC and nitrides.", "warnings": ["Nothing tests how far the two crystals would react in time, or whether this interface could be grown. Other faces, endings or oxygen contents can give very different values."], "caution": "Some of these results are doubtful; see the notes after them.", "substrate": {"formula": "BaZrO3", "space_group": "Pm-3m", "lattice_lengths_A": [4.195, 4.195, 4.195], "face": "(100)", "cells_in_the_ending": 1, "outer_planes_before_relaxing": "ZrO₂, BaO at 2.1 Å", "on_the_relaxed_bare_face": "each element's outermost atom lies at a depth of 0.0 Å for O, 0.0 Å for Zr and 1.9 Å for Ba", "hse06_gap_eV": 4.68, "r2scan_rvv10_gap_without_spin_orbit_coupling_eV": 3.74, "spin_orbit_coupling_included": true, "bare_ionisation_energy_eV": 6.45, "bare_electron_affinity_eV": 1.77}, "film": {"formula": "Y3Ge5", "space_group": "Fdd2", "lattice_lengths_A": [5.744, 17.311, 13.691], "face": "(001)", "cells_in_the_ending": 1, "outer_planes_before_relaxing": "Ge₂, Ge at 0.5 Å, Y₃ at 1.4 Å, Ge₂ at 2.5 Å", "on_the_relaxed_bare_face": "each element's outermost atom lies at a depth of 0.0 Å for Ge and 1.2 Å for Y", "note": "The lattice lengths are the unstrained crystal's, and the bare levels the strained film's.", "bare_work_function_eV": 4.5}, "fit": "1 cell of Y₃Ge₅(001) on 3 of BaZrO₃(100), with [100] along [011], in 52.8 Å² and 107 atoms; the film is strained by +3.3% and +2.8% in the plane and −1.7% along its normal", "values": {"electron_barrier_eV": 1.31, "hole_barrier_eV": 3.37, "work_of_separation_J_per_m2": 1.24, "shortest_distance_across_A": 2.02, "interface_dipole_eV": 1.42}, "standard_errors": {}, "definitions": {"electron_barrier_eV": "The substrate's conduction edge less the Fermi level.", "hole_barrier_eV": "The Fermi level less the substrate's valence edge.", "work_of_separation_J_per_m2": "The energy to part the interface into two relaxed slabs, with the film still strained.", "shortest_distance_across_A": "The shortest distance between an atom of the substrate and one of the film.", "interface_dipole_eV": "How far joining raises the film's levels against the substrate's, from where a common vacuum level puts them."}, "search": ["the learned potential PET-MAD, with D3's dispersion, relaxed 32 placings of 2 pairs of endings, and has a work of separation of 1.30 J/m² for this one", "BaZrO₃ ends, before relaxing and in one cell of its face, in ZrO₂, BaO at 2.1 Å", "Y₃Ge₅ ends, before relaxing and in one cell of its face, in Ge₂, Ge at 0.5 Å, Y₃ at 1.4 Å, Ge₂ at 2.5 Å"], "other_endings": ["in the same DFT with BaZrO₃ ending in BaO, ZrO₂ at 2.1 Å, which ranks 0.55 J/m² behind: electron barrier 2.01 eV, hole barrier 2.67 eV, dipole +2.32 eV and work of separation 0.69 J/m², with a bare ionisation energy of 4.85 eV for BaZrO₃ and Ge–O nearest across (its joined cell's furthest atom, of Ge, moved 1.66 Å; less sure, for a rearranged joined cell and a rearranged bare slab)"], "bonding": "shortest distance across 2.02 Å (Ge–O, the film's atom first); contacts within 1.17 times their covalent radii and 0.7 Å of both atoms' shortest: Ge–O 1.9 per nm² at 2.02 Å, Y–O 5.7 per nm² at 2.40–2.43 Å, Ge–Zr 7.6 per nm² at 2.91–2.93 Å", "structure": {"cell_A": [[4.195, 4.195, 0.0], [-8.389, 4.195, 0.0], [0.0, 0.0, 48.0]], "symbols": "Ba O Zr O O Ba O Zr O O Ba O Zr O O Ba O Zr O O Ba O Zr O O Ba O Zr O O Ba O Zr O O Ba O Zr O O Ba O Zr O O Ba O Zr O O Ba O Zr O O Ba O Zr O O Ba O Zr O O Ba O Zr O O Ba O Zr O O Ge Ge Y Y Y Ge Ge Ge Ge Ge Y Y Y Ge Ge Ge Ge Ge Y Y Y Ge Ge Ge Ge Ge Y Y Y Ge Ge Ge", "substrate_atoms": 75, "positions_from_the_learned_potential_A": [[-4.19, 4.2, 7.54], [-2.11, 6.29, 7.39], [-2.1, 6.29, 9.44], [-4.2, 6.29, 9.46], [-2.1, 4.19, 9.46], [-4.19, 4.19, 11.61], [-2.1, 6.29, 11.59], [-2.1, 6.29, 13.68], [-4.19, 6.29, 13.68], [-2.1, 4.19, 13.68], [-4.19, 4.19, 15.77], [-2.1, 6.29, 15.77], [-2.1, 6.29, 17.87], [-4.19, 6.29, 17.87], [-2.1, 4.19, 17.87], [-4.19, 4.19, 19.97], [-2.1, 6.29, 19.97], [-2.1, 6.29, 22.06], [-4.2, 6.31, 22.07], [-2.12, 4.19, 22.09], [-4.19, 4.19, 24.11], [-2.09, 6.3, 24.13], [-2.1, 6.29, 26.21], [-4.2, 6.31, 25.77], [-2.12, 4.19, 26.5], [-8.38, 4.2, 7.54], [2.09, 2.09, 7.39], [-6.29, 6.29, 9.44], [-0.0, 2.09, 9.46], [-6.29, 4.19, 9.46], [-4.19, 8.39, 11.61], [-6.29, 6.29, 11.59], [2.1, 2.1, 13.68], [0.0, 2.1, 13.68], [-6.29, 4.19, 13.68], [0.0, 0.0, 15.77], [2.1, 2.1, 15.77], [2.1, 2.1, 17.87], [0.0, 2.1, 17.87], [-6.29, 4.19, 17.87], [0.0, 0.0, 19.97], [2.1, 2.1, 19.97], [2.09, 2.1, 22.05], [0.0, 2.1, 21.99], [-6.28, 4.2, 22.08], [0.01, 0.03, 24.15], [1.95, 2.09, 24.18], [-6.22, 6.3, 26.25], [0.0, 2.1, 26.27], [-6.28, 4.2, 26.51], [0.01, 4.2, 7.54], [-2.11, 2.09, 7.39], [-2.1, 2.1, 9.44], [-0.0, 6.29, 9.46], [2.1, 4.19, 9.46], [0.0, 4.19, 11.61], [-2.1, 2.1, 11.59], [-2.1, 2.1, 13.68], [-0.0, 6.29, 13.68], [2.1, 4.19, 13.68], [0.0, 4.19, 15.77], [-2.1, 2.1, 15.77], [-2.1, 2.1, 17.87], [-0.0, 6.29, 17.87], [2.1, 4.19, 17.87], [0.0, 4.19, 19.97], [-2.1, 2.1, 19.97], [-2.09, 2.09, 22.05], [0.01, 6.26, 22.07], [2.1, 4.19, 22.11], [-0.01, 4.17, 24.15], [-1.94, 2.1, 24.18], [-2.17, 2.09, 26.24], [0.0, 6.28, 25.78], [2.1, 4.2, 26.54], [-0.11, 4.31, 40.61], [-4.1, 8.31, 40.6], [-1.98, 2.06, 39.55], [1.96, 2.17, 39.55], [-2.1, 6.31, 39.37], [-4.2, 4.22, 38.77], [0.19, 4.22, 38.19], [4.0, 4.2, 38.18], [-6.24, 4.32, 37.16], [-2.15, 4.11, 37.16], [-4.23, 6.3, 36.1], [-4.17, 2.13, 36.1], [-0.0, 2.12, 36.01], [2.09, 4.21, 35.18], [-6.3, 3.65, 34.69], [-2.09, 4.78, 34.69], [-2.13, 2.18, 33.8], [-6.26, 6.25, 33.8], [0.09, 4.16, 32.72], [-0.09, 0.07, 32.73], [-4.2, 4.21, 32.7], [-2.1, 6.31, 32.24], [-1.84, 2.15, 31.29], [1.83, 2.07, 31.29], [-4.08, 6.39, 30.65], [-0.13, 6.24, 30.65], [-6.24, 4.17, 28.92], [-2.15, 4.22, 28.92], [2.1, 4.2, 28.95], [0.0, 2.1, 28.3], [-4.14, 6.29, 28.25], [-0.06, 6.28, 28.24]], "relaxed_positions_A": [[-4.19, 4.2, 7.54], [-2.11, 6.29, 7.39], [-2.1, 6.29, 9.44], [-4.2, 6.29, 9.46], [-2.1, 4.19, 9.46], [-4.19, 4.19, 11.61], [-2.1, 6.29, 11.59], [-2.1, 6.29, 13.68], [-4.19, 6.29, 13.68], [-2.1, 4.19, 13.68], [-4.19, 4.19, 15.77], [-2.1, 6.29, 15.77], [-2.1, 6.29, 17.87], [-4.19, 6.29, 17.87], [-2.1, 4.19, 17.87], [-4.19, 4.19, 19.97], [-2.1, 6.29, 19.97], [-2.1, 6.29, 22.06], [-4.21, 6.31, 22.05], [-2.11, 4.19, 22.08], [-4.19, 4.2, 24.11], [-2.1, 6.29, 24.13], [-2.1, 6.29, 26.2], [-4.19, 6.3, 25.74], [-2.1, 4.19, 26.53], [-8.38, 4.2, 7.54], [2.09, 2.09, 7.39], [-6.29, 6.29, 9.44], [-0.0, 2.09, 9.46], [-6.29, 4.19, 9.46], [-4.19, 8.39, 11.61], [-6.29, 6.29, 11.59], [2.1, 2.1, 13.68], [0.0, 2.1, 13.68], [-6.29, 4.19, 13.68], [0.0, 0.0, 15.77], [2.1, 2.1, 15.77], [2.1, 2.1, 17.87], [0.0, 2.1, 17.87], [-6.29, 4.19, 17.87], [0.0, 0.0, 19.97], [2.1, 2.1, 19.97], [2.09, 2.1, 22.06], [0.0, 2.1, 21.97], [-6.28, 4.2, 22.08], [0.01, 0.03, 24.17], [1.95, 2.1, 24.18], [-6.21, 6.29, 26.24], [0.0, 2.1, 26.25], [-6.29, 4.2, 26.53], [0.01, 4.2, 7.54], [-2.11, 2.09, 7.39], [-2.1, 2.1, 9.44], [-0.0, 6.29, 9.46], [2.1, 4.19, 9.46], [0.0, 4.19, 11.61], [-2.1, 2.1, 11.59], [-2.1, 2.1, 13.68], [0.0, 6.29, 13.68], [2.1, 4.19, 13.68], [0.0, 4.19, 15.77], [-2.1, 2.1, 15.77], [-2.1, 2.1, 17.87], [0.0, 6.29, 17.87], [2.1, 4.19, 17.87], [0.0, 4.19, 19.97], [-2.1, 2.1, 19.97], [-2.09, 2.09, 22.05], [0.01, 6.27, 22.05], [2.1, 4.2, 22.1], [-0.01, 4.17, 24.17], [-1.95, 2.1, 24.18], [-2.18, 2.1, 26.24], [-0.0, 6.28, 25.74], [2.1, 4.2, 26.56], [-0.11, 4.3, 40.67], [-4.1, 8.3, 40.67], [-1.98, 2.05, 39.62], [1.96, 2.16, 39.62], [-2.1, 6.3, 39.44], [-4.2, 4.2, 38.83], [0.19, 4.21, 38.25], [3.99, 4.19, 38.25], [-6.25, 4.31, 37.23], [-2.15, 4.1, 37.23], [-4.23, 6.28, 36.16], [-4.17, 2.12, 36.16], [-0.01, 2.1, 36.08], [2.09, 4.2, 35.24], [-6.3, 3.64, 34.76], [-2.09, 4.77, 34.76], [-2.13, 2.17, 33.87], [-6.26, 6.24, 33.86], [0.09, 4.17, 32.8], [-0.1, 0.04, 32.8], [-4.2, 4.2, 32.76], [-2.1, 6.3, 32.15], [-1.8, 2.15, 31.37], [1.8, 2.06, 31.37], [-4.14, 6.38, 30.69], [-0.07, 6.23, 30.69], [-6.25, 4.16, 28.96], [-2.14, 4.23, 28.96], [2.1, 4.2, 28.96], [0.0, 2.1, 28.27], [-4.16, 6.27, 28.29], [-0.04, 6.31, 28.29]], "largest_force_eV_per_A": 0.019}, "notes_on_the_results": {"warnings": ["Alone, the slab of Y₃Ge₅ has rearranged, moving an atom of Ge by 1.3 Å. Its bare levels are that slab's, and the work is measured against it."]}, "run_times": ["structure search with the learned potential PET-MAD and D3 (107 atoms): 208 s on 16 vCPUs (Intel Xeon).", "r²SCAN+rVV10 potentials and edges of a bulk crystal in our DFT code (5 atoms): 5 s on 16 vCPUs (AMD EPYC).", "HSE06 band edges of a bulk crystal in our DFT code (5 atoms): 5 s on 16 vCPUs (AMD EPYC).", "r²SCAN+rVV10 relaxation of a slab in our DFT code, 5 runs (32 to 107 atoms): 20 to 698 s each on 16 vCPUs (AMD EPYC, Intel Xeon).", "r²SCAN+rVV10 single point of a slab in our DFT code, 5 runs (32 to 107 atoms): 34 to 362 s each on 16 vCPUs (AMD EPYC, Intel Xeon)."]}